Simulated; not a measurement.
{"formula": "Ag2Ru2O7", "space_group": "Fd-3m", "property": "plasma frequency and Fermi velocity", "method": {"name": "r²SCAN", "program": "The DFT code and BoltzTraP2 26.3.1", "known_error": "In our tests on 28 metals, its plasma frequencies missed the measured ones by 13% in the median and were mostly too high, most of all in the magnets Fe and FeSn, at 1.7 and 2.6 times the measured."}, "notes": ["BoltzTraP2 interpolated the bands from 85 irreducible k-points. The sums over the Fermi surface are at 300 K, without spin–orbit coupling, averaged over magnetic domains. The plasma frequency is Drude's, unscreened. All electrons are taken to have one mean free path λ, which isn't calculated. Correlations that make electrons heavier are left out.", "These are the figures of the magnetic order that is given, and can change much with that order.", "The remaining notes are on the crystal's structure and ground state.", "Without a U, r²SCAN can turn an insulating oxide or halide with moments into a metal.", "r²SCAN can give a metal moments that are too large, or that the real one lacks, and can choose the wrong order."], "caution": "The crystal's structure or ground state is in some doubt; see the notes after the results.", "structure": {"origin_choice": 2, "cell": {"a": 10.085}, "sites": [["Ag", "16c", 0, 0, 0], ["Ru", "16d", 0.5, 0.5, 0.5], ["O", "8a", 0.125, 0.125, 0.125], ["O", "48f", 0.4311, 0.125, 0.125]], "relaxed_in": "r²SCAN", "starting_structure": "a guess, made by putting other elements into another crystal's structure, and relaxing or resizing it with learned potentials"}, "values": {"plasma_frequency_eV": 1.78, "rms_fermi_velocity_1e5_m_per_s": 2.22, "resistivity_times_mean_free_path_1e-16_ohm_m2": 37.0, "spin_polarisation_of_current_percent": -7}, "ground_state": {"method": "r²SCAN", "program": "dft", "energy_above_hull_meV_per_atom": 0, "magnetic_order": "ferrimagnetic"}, "notes_on_the_results": {"notes": ["The mean plasma frequency is 1.21 eV for the majority spin and 1.31 eV for the minority spin, which add in squares. In these sums the two spins have 0.16 and 0.13 states per eV and atom, with root-mean-square velocities of 2.02 and 2.45 × 10⁵ m/s. With one relaxation time, the current's spin polarisation is 7%, in favour of the minority spin.", "The remaining notes are on the crystal's structure and ground state.", "In its magnetic order, a distortion strains the crystal by up to 0.4% and shifts atoms by up to 0.09 Å, which is averaged out in the structure that is given.", "The ground state leaves out spin–orbit coupling, which is strong on Ru, and can change or remove the moments, and with them the order and any gap."]}, "run_times": {"this_property": ["r²SCAN single point with band energies, 3 runs (22 atoms, 432 k-points, spin-polarised): from 32 s (bands at 44 k-points) to 4.3 min (bands at 320 k-points) on 16 vCPUs (Intel Xeon), summing to 6.0 min.", "BoltzTraP2, band interpolation and Boltzmann transport, 2 runs (22 atoms, 15 bands): 4 s (44 irreducible k-points) and 4 s (85 irreducible k-points) on 4 vCPUs (AMD EPYC).", "Together these used 97 vCPU-minutes."]}}